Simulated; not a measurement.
{"material": "P-3m1 Hf₂N₂S(0001) on P-3m1 BaMg₂Sb₂(0001)", "family": "junctions of semiconductors and insulators", "design": {"substrate": "BaMg2Sb2", "film": "Hf2N2S", "fit": 1}, "method": "One abrupt interface between two stoichiometric slabs in vacuum, at 0 K, with the film strained to the substrate. Indices are on the axes of each space group's standard setting. Each crystal was relaxed beforehand in r²SCAN+rVV10 in VASP. The learned potential PET-MAD ranked its faces and endings, and with D3 chose the arrangement, and but for magnetic metals and some other magnets set the film's thinning and inner displacements and each slab's far face, which DFT holds as they are. r²SCAN+rVV10 in our DFT code (PAW, 480 eV, dipole correction) relaxed up to 6 Å on each side of the interface, and the same atoms of each slab alone, for up to three pairs of endings. The values are those of the pair with the highest work of separation less the cost of its two cuts, which is the potential's less what the bare slabs gain in DFT. Band edges are those of the unstrained bulk crystals in HSE06, plus any spin–orbit shift from r²SCAN in VASP, lined up by the atoms' potentials in each slab's middle, and followed to the interface along any field there.", "check_against_measurements": {"summary": "The valence offsets were compared with published measurements on 103 pairs, whatever face was measured, and the conduction offsets on 40, many of them derived from measured gaps. They were 0.91 and 0.93 eV off (root mean square). Half of the valence offsets were within 0.38 eV, but 19 missed by over 1 eV, and the worst by 3.9 eV. Sorted afterwards, those with a face that is said to be made neutral by a partly filled plane, or with a warning of a field, did no better than predicting no change, and those with a gap of over 6 eV were about 1.2 eV off. The work and the dipole are unchecked. About a fifth of the library was added after this comparison: most of its magnets, ordered alloys and semimetals, every crystal of over 24 atoms, and those with Pr, Nd or a noble gas.", "properties": {"valence offset": {"bar": "missed, with a mean error in a change of 0.92 eV, against a bar of 0.35 and 1.76 for predicting no change", "least_change_taken_as_resolved": "0.95 eV"}, "conduction offset": {"bar": "missed, with a mean error in a change of 0.70 eV, against a bar of 0.35 and 1.42 for predicting no change", "least_change_taken_as_resolved": "0.95 eV"}}}, "warnings": ["Nothing tests how far the two crystals would react in time, or whether this interface could be grown. Other faces, endings or oxygen contents can give very different values."], "substrate": {"formula": "BaMg2Sb2", "space_group": "P-3m1", "lattice_lengths_A": [4.776, 4.776, 8.149], "face": "(0001)", "cells_in_the_ending": 1, "outer_planes_before_relaxing": "Mg, Sb at 0.9 Å", "on_the_relaxed_bare_face": "each element's outermost atom lies at a depth of 0.0 Å for Mg, 0.5 Å for Sb and 2.8 Å for Ba", "hse06_gap_eV": 1.17, "r2scan_rvv10_gap_without_spin_orbit_coupling_eV": 1.16, "spin_orbit_coupling_included": true, "bare_ionisation_energy_eV": 4.18, "bare_electron_affinity_eV": 3.01}, "film": {"formula": "Hf2N2S", "space_group": "P-3m1", "lattice_lengths_A": [3.571, 3.571, 6.394], "face": "(0001)", "cells_in_the_ending": 1, "outer_planes_before_relaxing": "N, Hf at 0.4 Å, S at 2.3 Å", "on_the_relaxed_bare_face": "each element's outermost atom lies at a depth of 0.0 Å for N, 0.5 Å for Hf and 2.4 Å for S", "note": "The lattice lengths are the unstrained crystal's, and the bare levels the strained film's.", "hse06_gap_eV": 1.75, "r2scan_rvv10_gap_without_spin_orbit_coupling_eV": 1.18, "spin_orbit_coupling_included": true, "bare_ionisation_energy_eV": 6.04, "bare_electron_affinity_eV": 4.29}, "fit": "7 cells of Hf₂N₂S(0001) on 4 of BaMg₂Sb₂(0001), with [41-50] along [11-20], in 79.0 Å² and 200 atoms; the film is strained by +1.1% and +1.1% in the plane and −0.6% along its normal", "values": {"valence_offset_eV": -1.41, "conduction_offset_eV": -0.83, "work_of_separation_J_per_m2": 0.79, "shortest_distance_across_A": 2.14, "interface_dipole_eV": 0.44, "alignment": "staggered (type II), with the lower conduction edge in Hf₂N₂S and the higher valence edge in BaMg₂Sb₂"}, "standard_errors": {}, "definitions": {"valence_offset_eV": "The film's valence edge less the substrate's.", "conduction_offset_eV": "The film's conduction edge less the substrate's.", "work_of_separation_J_per_m2": "The energy to part the interface into two relaxed slabs, with the film still strained.", "shortest_distance_across_A": "The shortest distance between an atom of the substrate and one of the film.", "interface_dipole_eV": "How far joining raises the film's levels against the substrate's, from where a common vacuum level puts them."}, "search": ["the learned potential PET-MAD, with D3's dispersion, relaxed 32 placings, and has a work of separation of 0.82 J/m² for this one", "BaMg₂Sb₂ ends, before relaxing and in one cell of its face, in Mg, Sb at 0.9 Å", "Hf₂N₂S ends, before relaxing and in one cell of its face, in N, Hf at 0.4 Å, S at 2.3 Å"], "other_endings": [], "bonding": "shortest distance across 2.14 Å (N–Mg, the film's atom first); contacts within 1.17 times their covalent radii and 0.7 Å of both atoms' shortest: N–Mg 5.1 per nm² at 2.14–2.26 Å, Hf–Sb 3.8 per nm² at 3.17–3.29 Å", "structure": {"cell_A": [[9.552, 0.0, 0.0], [-4.776, 8.272, 0.0], [0.0, 0.0, 61.44]], "symbols": "Mg Sb Ba Sb Mg Mg Sb Ba Sb Mg Mg Sb Ba Sb Mg Mg Sb Ba Sb Mg Mg Sb Ba Sb Mg Mg Sb Ba Sb Mg Mg Sb Ba Sb Mg Mg Sb Ba Sb Mg Mg Sb Ba Sb Mg Mg Sb Ba Sb Mg Mg Sb Ba Sb Mg Mg Sb Ba Sb Mg N Hf S Hf N N Hf S Hf N N Hf S Hf N N Hf S Hf N N Hf S Hf N N Hf S Hf N N Hf S Hf N N Hf S Hf N N Hf S Hf N N Hf S Hf N N Hf S Hf N N Hf S Hf N N Hf S Hf N N Hf S Hf N N Hf S Hf N N Hf S Hf N N Hf S Hf N N Hf S Hf N N Hf S Hf N N Hf S Hf N N Hf S Hf N N Hf S Hf N N Hf S Hf N N Hf S Hf N N Hf S Hf N N Hf S Hf N N Hf S Hf N N Hf S Hf N", "substrate_atoms": 60, "positions_from_the_learned_potential_A": [[2.38, 1.38, 6.64], [-0.0, 2.76, 7.18], [0.0, 0.0, 9.48], [2.39, 1.38, 11.66], [0.0, 2.76, 12.54], [2.39, 1.38, 14.56], [0.0, 2.76, 15.44], [0.0, 0.0, 17.62], [2.39, 1.38, 19.81], [0.0, 2.76, 20.69], [2.39, 1.38, 22.71], [0.0, 2.76, 23.59], [4.77, 8.26, 25.87], [2.22, 1.3, 28.16], [-0.67, 3.12, 28.9], [-0.0, 5.52, 6.64], [-2.39, 6.89, 7.18], [-2.39, 4.14, 9.48], [0.0, 5.51, 11.66], [-2.39, 6.89, 12.54], [0.0, 5.51, 14.56], [-2.39, 6.89, 15.44], [-2.39, 4.14, 17.62], [0.0, 5.51, 19.81], [-2.39, 6.89, 20.69], [0.0, 5.51, 22.71], [-2.39, 6.89, 23.59], [-2.39, 4.2, 25.77], [0.24, 5.6, 27.97], [-2.11, 6.82, 28.81], [7.16, 1.38, 6.64], [4.77, 2.76, 7.18], [4.78, 0.0, 9.48], [7.16, 1.38, 11.66], [4.78, 2.76, 12.54], [7.16, 1.38, 14.56], [4.78, 2.76, 15.44], [4.78, -0.0, 17.62], [7.16, 1.38, 19.81], [4.78, 2.76, 20.69], [7.16, 1.38, 22.71], [4.78, 2.76, 23.59], [4.73, 0.0, 25.76], [6.99, 1.42, 27.9], [4.59, 2.59, 28.78], [4.77, 5.52, 6.64], [2.39, 6.89, 7.18], [2.39, 4.14, 9.48], [4.78, 5.51, 11.66], [2.39, 6.89, 12.54], [4.78, 5.51, 14.56], [2.39, 6.89, 15.44], [2.39, 4.14, 17.62], [4.78, 5.51, 19.81], [2.39, 6.89, 20.69], [4.78, 5.51, 22.71], [2.39, 6.89, 23.59], [2.44, 4.06, 25.87], [4.87, 5.47, 28.03], [2.61, 7.08, 28.8], [3.09, 0.35, 54.8], [1.04, 0.75, 54.28], [2.41, 2.33, 52.4], [3.09, 0.35, 50.52], [1.04, 0.75, 50.08], [3.09, 0.36, 48.37], [1.04, 0.75, 47.94], [2.41, 2.32, 46.05], [3.09, 0.36, 44.16], [1.04, 0.75, 43.73], [3.09, 0.36, 42.01], [1.04, 0.75, 41.58], [2.41, 2.32, 39.69], [3.09, 0.36, 37.81], [1.04, 0.75, 37.38], [3.1, 0.36, 35.66], [1.05, 0.74, 35.25], [2.48, 2.3, 33.35], [3.03, 0.47, 31.3], [0.96, 0.75, 31.11], [4.45, 7.44, 54.8], [2.4, 7.84, 54.28], [8.55, 1.14, 52.4], [4.45, 7.44, 50.52], [2.41, 7.84, 50.08], [4.45, 7.45, 48.37], [2.41, 7.84, 47.94], [8.55, 1.14, 46.05], [4.45, 7.45, 44.16], [2.41, 7.84, 43.73], [4.45, 7.45, 42.01], [2.41, 7.84, 41.58], [8.55, 1.14, 39.69], [4.45, 7.45, 37.81], [2.41, 7.84, 37.38], [4.44, 7.46, 35.67], [2.4, 7.84, 35.24], [8.46, 1.13, 33.32], [4.46, 7.42, 31.61], [2.43, 7.66, 30.82], [-2.37, 5.08, 54.8], [5.13, 5.47, 54.28], [-3.05, 7.05, 52.4], [-2.37, 5.08, 50.52], [5.13, 5.48, 50.08], [-2.37, 5.08, 48.37], [5.13, 5.48, 47.94], [-3.05, 7.05, 46.05], [-2.37, 5.08, 44.16], [5.13, 5.48, 43.73], [-2.37, 5.08, 42.01], [5.13, 5.48, 41.58], [-3.05, 7.05, 39.69], [-2.37, 5.08, 37.81], [5.13, 5.48, 37.38], [-2.37, 5.08, 35.67], [5.14, 5.48, 35.24], [-3.05, 7.05, 33.41], [-2.41, 5.1, 31.6], [5.16, 5.49, 31.15], [1.04, 6.26, 54.8], [-1.01, 6.65, 54.28], [0.36, 8.24, 52.4], [1.04, 6.26, 50.52], [-1.01, 6.66, 50.08], [1.04, 6.27, 48.37], [-1.01, 6.66, 47.94], [0.36, 8.23, 46.05], [1.04, 6.26, 44.16], [-1.01, 6.66, 43.73], [1.04, 6.27, 42.01], [-1.01, 6.66, 41.58], [0.36, 8.23, 39.69], [1.04, 6.26, 37.81], [-1.01, 6.66, 37.38], [1.03, 6.28, 35.66], [-1.01, 6.66, 35.24], [0.35, 8.23, 33.16], [0.95, 6.19, 31.33], [-1.29, 6.72, 30.84], [3.77, 3.9, 54.8], [1.72, 4.29, 54.28], [3.09, 5.87, 52.4], [3.77, 3.9, 50.52], [1.72, 4.3, 50.08], [3.77, 3.9, 48.37], [1.72, 4.3, 47.94], [3.09, 5.87, 46.05], [3.77, 3.9, 44.16], [1.72, 4.3, 43.73], [3.77, 3.9, 42.01], [1.72, 4.3, 41.58], [3.09, 5.87, 39.69], [3.77, 3.9, 37.81], [1.72, 4.3, 37.38], [3.77, 3.9, 35.66], [1.73, 4.31, 35.26], [3.05, 5.88, 33.38], [3.78, 3.97, 31.59], [1.73, 4.26, 31.06], [6.5, 1.53, 54.8], [4.45, 1.93, 54.28], [5.82, 3.51, 52.4], [6.5, 1.54, 50.52], [4.45, 1.93, 50.08], [6.5, 1.54, 48.37], [4.45, 1.93, 47.94], [5.82, 3.51, 46.05], [6.5, 1.54, 44.16], [4.45, 1.93, 43.73], [6.5, 1.54, 42.01], [4.45, 1.93, 41.58], [5.82, 3.51, 39.69], [6.5, 1.54, 37.81], [4.45, 1.93, 37.38], [6.49, 1.52, 35.66], [4.46, 1.93, 35.24], [5.85, 3.46, 33.35], [6.59, 1.52, 31.19], [4.57, 2.1, 30.83], [0.36, 2.72, 54.8], [-1.69, 3.11, 54.28], [-0.32, 4.69, 52.4], [0.36, 2.72, 50.52], [-1.69, 3.11, 50.08], [0.36, 2.72, 48.37], [-1.69, 3.11, 47.94], [-0.32, 4.69, 46.05], [0.36, 2.72, 44.16], [-1.69, 3.11, 43.73], [0.36, 2.72, 42.01], [-1.69, 3.11, 41.58], [-0.32, 4.69, 39.69], [0.36, 2.72, 37.81], [-1.69, 3.11, 37.38], [0.36, 2.72, 35.64], [-1.7, 3.11, 35.25], [-0.34, 4.75, 33.33], [0.43, 2.71, 31.7], [-1.52, 3.15, 30.88]], "relaxed_positions_A": [[2.38, 1.38, 6.64], [-0.0, 2.76, 7.18], [0.0, 0.0, 9.48], [2.39, 1.38, 11.66], [0.0, 2.76, 12.54], [2.39, 1.38, 14.56], [0.0, 2.76, 15.44], [0.0, 0.0, 17.62], [2.39, 1.38, 19.81], [0.0, 2.76, 20.69], [2.39, 1.38, 22.71], [0.0, 2.76, 23.59], [4.76, 8.27, 25.8], [2.23, 1.29, 28.16], [-0.51, 3.05, 28.87], [-0.0, 5.52, 6.64], [-2.39, 6.89, 7.18], [-2.39, 4.14, 9.48], [0.0, 5.51, 11.66], [-2.39, 6.89, 12.54], [0.0, 5.51, 14.56], [-2.39, 6.89, 15.44], [-2.39, 4.14, 17.62], [0.0, 5.51, 19.81], [-2.39, 6.89, 20.69], [0.0, 5.51, 22.71], [-2.39, 6.89, 23.59], [-2.37, 4.19, 25.73], [0.28, 5.63, 28.05], [-2.18, 6.78, 28.77], [7.16, 1.38, 6.64], [4.77, 2.76, 7.18], [4.78, 0.0, 9.48], [7.16, 1.38, 11.66], [4.78, 2.76, 12.54], [7.16, 1.38, 14.56], [4.78, 2.76, 15.44], [4.78, 0.0, 17.62], [7.16, 1.38, 19.81], [4.78, 2.76, 20.69], [7.16, 1.38, 22.71], [4.78, 2.76, 23.59], [4.73, -0.0, 25.75], [7.0, 1.45, 27.94], [4.57, 2.67, 28.74], [4.77, 5.52, 6.64], [2.39, 6.89, 7.18], [2.39, 4.14, 9.48], [4.78, 5.51, 11.66], [2.39, 6.89, 12.54], [4.78, 5.51, 14.56], [2.39, 6.89, 15.44], [2.39, 4.14, 17.62], [4.78, 5.51, 19.81], [2.39, 6.89, 20.69], [4.78, 5.51, 22.71], [2.39, 6.89, 23.59], [2.43, 4.08, 25.81], [4.86, 5.48, 27.9], [2.65, 7.08, 28.77], [3.08, 0.35, 54.82], [1.03, 0.74, 54.3], [2.39, 2.32, 52.42], [3.08, 0.35, 50.54], [1.03, 0.74, 50.11], [3.08, 0.35, 48.39], [1.03, 0.74, 47.96], [2.39, 2.32, 46.07], [3.08, 0.35, 44.18], [1.03, 0.74, 43.75], [3.08, 0.35, 42.04], [1.03, 0.74, 41.6], [2.39, 2.32, 39.72], [3.08, 0.35, 37.83], [1.03, 0.74, 37.4], [3.09, 0.36, 35.68], [1.03, 0.73, 35.26], [2.48, 2.3, 33.36], [3.0, 0.49, 31.21], [0.92, 0.74, 31.14], [4.44, 7.44, 54.82], [2.39, 7.83, 54.3], [8.53, 1.14, 52.42], [4.44, 7.44, 50.54], [2.39, 7.83, 50.11], [4.44, 7.44, 48.39], [2.39, 7.83, 47.96], [8.54, 1.14, 46.07], [4.44, 7.44, 44.18], [2.39, 7.83, 43.75], [4.44, 7.44, 42.04], [2.39, 7.83, 41.6], [8.54, 1.14, 39.72], [4.44, 7.44, 37.83], [2.39, 7.83, 37.4], [4.43, 7.45, 35.7], [2.39, 7.83, 35.25], [8.45, 1.12, 33.35], [4.44, 7.41, 31.64], [2.42, 7.62, 30.82], [-2.38, 5.07, 54.82], [5.12, 5.47, 54.3], [-3.06, 7.05, 52.42], [-2.38, 5.08, 50.54], [5.12, 5.47, 50.11], [-2.38, 5.08, 48.39], [5.12, 5.47, 47.96], [-3.06, 7.05, 46.07], [-2.38, 5.08, 44.18], [5.12, 5.47, 43.75], [-2.38, 5.08, 42.04], [5.12, 5.47, 41.6], [-3.06, 7.05, 39.72], [-2.38, 5.08, 37.83], [5.12, 5.47, 37.4], [-2.37, 5.07, 35.69], [5.13, 5.47, 35.25], [-3.08, 7.02, 33.46], [-2.43, 5.11, 31.62], [5.14, 5.49, 31.17], [1.03, 6.26, 54.82], [-1.02, 6.65, 54.3], [0.35, 8.23, 52.42], [1.03, 6.26, 50.54], [-1.02, 6.65, 50.11], [1.03, 6.26, 48.39], [-1.02, 6.65, 47.96], [0.35, 8.23, 46.07], [1.03, 6.26, 44.18], [-1.02, 6.65, 43.75], [1.03, 6.26, 42.04], [-1.02, 6.65, 41.6], [0.35, 8.23, 39.72], [1.03, 6.26, 37.83], [-1.02, 6.65, 37.4], [1.02, 6.27, 35.68], [-1.03, 6.66, 35.25], [0.32, 8.21, 33.16], [0.91, 6.17, 31.23], [-1.34, 6.73, 30.83], [3.76, 3.89, 54.82], [1.71, 4.28, 54.3], [3.08, 5.87, 52.42], [3.76, 3.89, 50.54], [1.71, 4.29, 50.11], [3.76, 3.9, 48.39], [1.71, 4.29, 47.96], [3.08, 5.86, 46.07], [3.76, 3.9, 44.18], [1.71, 4.29, 43.75], [3.76, 3.9, 42.04], [1.71, 4.29, 41.6], [3.08, 5.86, 39.72], [3.76, 3.9, 37.83], [1.71, 4.29, 37.4], [3.76, 3.89, 35.69], [1.72, 4.3, 35.26], [3.07, 5.87, 33.43], [3.78, 3.96, 31.61], [1.73, 4.24, 31.08], [6.49, 1.53, 54.82], [4.44, 1.92, 54.3], [5.81, 3.5, 52.42], [6.49, 1.53, 50.54], [4.44, 1.93, 50.11], [6.49, 1.53, 48.39], [4.44, 1.93, 47.96], [5.81, 3.5, 46.07], [6.49, 1.53, 44.18], [4.44, 1.93, 43.75], [6.49, 1.53, 42.04], [4.44, 1.93, 41.6], [5.81, 3.5, 39.72], [6.49, 1.53, 37.83], [4.44, 1.93, 37.4], [6.48, 1.52, 35.69], [4.45, 1.92, 35.25], [5.83, 3.48, 33.39], [6.6, 1.52, 31.08], [4.58, 2.13, 30.81], [0.35, 2.71, 54.82], [-1.7, 3.1, 54.3], [-0.33, 4.68, 52.42], [0.35, 2.71, 50.54], [-1.7, 3.11, 50.11], [0.35, 2.71, 48.39], [-1.7, 3.11, 47.96], [-0.33, 4.68, 46.07], [0.35, 2.71, 44.18], [-1.7, 3.11, 43.75], [0.35, 2.71, 42.04], [-1.7, 3.11, 41.6], [-0.33, 4.68, 39.72], [0.35, 2.71, 37.83], [-1.7, 3.11, 37.4], [0.35, 2.71, 35.66], [-1.72, 3.1, 35.26], [-0.35, 4.74, 33.34], [0.4, 2.71, 31.74], [-1.51, 3.16, 30.89]], "largest_force_eV_per_A": 0.021}, "run_times": ["structure search with the learned potential PET-MAD and D3 (200 atoms): 242 s on 16 vCPUs (AMD EPYC).", "r²SCAN+rVV10 potentials and edges of a bulk crystal in our DFT code, 2 runs (5 atoms): 5 to 6 s each on 16 vCPUs (AMD EPYC).", "HSE06 band edges of a bulk crystal in our DFT code, 2 runs (5 atoms): 7 to 8 s each on 16 vCPUs (AMD EPYC).", "r²SCAN+rVV10 relaxation of a slab in our DFT code, 3 runs (60 to 200 atoms): 43 to 890 s each on 16 vCPUs (Intel Xeon).", "r²SCAN+rVV10 single point of a slab in our DFT code (200 atoms): 696 s on 60 vCPUs (Intel Xeon).", "r²SCAN+rVV10 single point of a slab in our DFT code, 2 runs (60 to 140 atoms): 92 to 386 s each on 16 vCPUs (Intel Xeon)."]}